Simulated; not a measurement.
{"formula": "Cm2O2S", "space_group": "P-3m1", "property": "magnetic ground state among collinear orders", "method": {"name": "r²SCAN", "program": "dft", "known_error": "On compounds of Ce, Yb and the actinides in our tests, it told rightly whether a magnet has a net moment or is an antiferromagnet in 29 of 41, and gave moments to 30 of 43 that have no magnetic order."}, "notes": ["The moments are spins alone, and a site's is that within a sphere whose radius is about 0.4 of its atom's shortest bond.", "The values with spin–orbit coupling rest on a further run, with no atom moved and the spins started along c. All the others leave it out.", "Rough estimates, from structures that learned potentials relaxed, put some other structures of this formula higher, and DFT didn't calculate them.", "Nearly all the compounds of Cm from which the hull is built are copies of like elements' compounds, so a missing competing phase is likelier than usual.", "The fillings of the 5f orbitals in these states weren't compared, so some of the difference between them may not be a coupling of the spins.", "The gap in r²SCAN is typically 20 to 30% too narrow, by our tests.", "With spin–orbit coupling a gap in r²SCAN is usually too narrow, so it needn't be nearer the real one than the gap without."], "caution": "Some of these results are doubtful; see the notes after them.", "structure": {"cell": {"a": 3.914, "c": 6.746}, "sites": [["Cm", "2d", "1/3", "2/3", 0.2795], ["O", "2d", "1/3", "2/3", 0.6283], ["S", "1a", 0, 0, 0]], "relaxed_in": "r²SCAN", "starting_structure": "a guess, made by putting other elements into another crystal's structure, with its cell estimated from like compounds, by learned potentials and a fit to DFT's volumes"}, "values": {"magnetic_order": "antiferromagnetic", "kind_of_order_is_decided_in_this_method": true, "net_moment_μB_per_formula_unit": 0.0, "site_moments_μB": {"Cm": [6.36, -6.36]}, "with_spin_orbit": {"sizes_of_spin_moments_μB": {"Cm": 6.18}}, "without_it_on_the_same_k_points": {"sizes_of_spin_moments_μB": {"Cm": 6.36}}, "list_of_orders": [{"order": "the ground state's order (spins opposed in 2/3 of the Cm–Cm pairs at 3.74 Å, 2/3 at 4.41 Å, 1/3 at 5.42 Å and 1/3 at 5.90 Å)", "energy_meV_per_magnetic_atom": -31}, {"order": "spins opposed in 2/3 of the Cm–Cm pairs at 3.74 Å, 1/3 at 4.41 Å, none at 5.42 Å and all at 5.90 Å", "energy_meV_per_magnetic_atom": -30}, {"order": "spins opposed in 2/3 of the Cm–Cm pairs at 3.74 Å, 2/3 at 4.41 Å, none at 5.42 Å and none at 5.90 Å", "energy_meV_per_magnetic_atom": -30}, {"order": "spins opposed in all of the Cm–Cm pairs at 3.74 Å, all at 4.41 Å, all at 5.42 Å and all at 5.90 Å", "energy_meV_per_magnetic_atom": -27}, {"order": "parallel spins", "energy_meV_per_magnetic_atom": 0}]}, "ground_state": {"method": "r²SCAN", "program": "dft", "energy_above_hull_meV_per_atom": 0}, "notes_on_the_results": {"notes": ["By their coarse meshes of k-points, the list's energies can be several meV off.", "Spins are opposed in 2/3 of the Cm–Cm pairs at 3.74 Å and in 2/3 at 3.91 Å. The pairs that S bridges at over 140° are Cm–S–Cm at 5.89 Å (180°), 1/3 opposed.", "This is the lowest state found from nine collinear starts. The list's distances and energies, per Cm, are from rougher runs with fewer k-points, on the structure relaxed from parallel spins. With the two compared states relaxed and with the full k-points, this state lies 32 meV per Cm below parallel spins. The list leaves out further states, from −27 up."]}}